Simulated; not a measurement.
{"subject": "Segregation of In to the Σ11 (332)[1-10] symmetric tilt boundary of Mo (bcc)", "series": ["Guests at the Σ11 (332)[1-10] symmetric tilt boundary of Mo (bcc), in which the guest changes", "In at the grain boundaries of Mo (bcc), in which the boundary changes", "In at the Σ11 (332)[1-10] symmetric tilt boundary of bcc metals, in which the host changes"], "method": "Plane-wave PAW r²SCAN, at a cutoff of 450 eV, with no spin–orbit coupling, zero-point energy or entropy. The periodic cell has 152 sites and one guest for every 0.93 nm² of the boundary, 10.3 Å from its images. Its size is fixed, and its second boundary, whose atoms are held, is 13.0 Å away. The learned potential PET-MAD proposed forms at the boundary from 21 starts. r²SCAN relaxed 6 of those forms, mostly the likeliest to be lowest. The perfect crystal, in a cell of 128 sites, was searched likewise. The starts had the guest both on sites and in holes, and an atom that it replaces goes to the perfect crystal. A guest beside a vacancy wasn't tried, and a large one may lie lower there. Relaxations ran to 0.015 eV/Å, looser than the program's default, on 4 k-points with a Gaussian smearing of 0.25 eV. Each energy is a single point on 24 k-points, at a smearing of 0.15 eV, with a search for lower electronic states, extrapolated to no smearing. In those the program solves a few k-points and interpolates to the rest, which isn't its default, and the search's trials take a coarser mesh. The other cells' meshes are about as dense. The other methods are such single points on r²SCAN's lowest structures, scaled to their own volume of Mo: PBEsol (300 eV, lengths × 0.9932) and RPBE (300 eV, lengths × 1.008). Neighbours are an element's atoms up to 1.25 times as far as its nearest. A segregation energy is a form's energy less that of the guest's lowest form in the perfect crystal, so a negative one means that the boundary binds it. Whether the guest would dissolve or precipitate isn't tested.", "known_errors": "In our tests on 14 cases in metals, twice the area moved the lowest segregation energy by 0.04 eV on average (6% of the mean size, and at most 0.20 eV), and the change in the work of separation by 0.05 eV on average (5% of the mean size, and at most 0.39 eV). Harder searches on other potentials found a form over 0.05 eV lower, in the bulk or at the boundary, in none of 40 random cases, and on the faces in 1 of 40.", "lab_check": "This sort missed its lab check, of segregation energies in metals. Differences between guests' enthalpies in one metal were off by 0.43 eV, or 139% of their measured size. The median of three of our higher-energy boundaries stood for a polycrystal. Ours is the lowest site's energy at 0 K, while a measurement is made hot, and averages over many sites.", "clean_boundary": {"method": "r²SCAN", "crystal": "bcc", "sigma": 11, "disorientation_deg": 50.48, "energy_J_m2": 1.934, "excess_volume_A": 0.22, "work_of_separation_J_m2": 4.58, "roomiest_hole_radius_A": 2.0, "roomiest_hole_radius_in_the_bulk_A": 1.76, "repeat_in_coincidence_cells": 1, "found_by": "A search of 5,443 trials on interatomic potentials, ranked by the learned PET-MAD, varied the grains' slide, the boundary's number of atoms and its repeat, at the crystal's composition. r²SCAN relaxed the lowest candidates, and this is the lowest of those that ended soundly, or the simplest that ties with it. Another form lies within 3% of its energy."}, "in_the_perfect_crystal": [{"form": "in place of Mo", "r²SCAN": {"site_without_the_guest": {"neighbours": "14 Mo at a mean 2.91 Å", "Voronoi_volume_A3": 15.6}, "guest_to_neighbours_A": {"Mo": [2.8, 2.8, 2.81, 2.81, 2.81, 2.81, 2.81, 2.81, 3.13, 3.13, 3.13, 3.13, 3.13, 3.13]}, "guest_Voronoi_volume_A3": 16.5, "largest_move_of_the_host_A": 0.08, "guest_Bader_charge_e": -0.07}}], "at_the_boundary": [{"form": "in place of Mo, 1.0 Å from the plane (the roomiest site)", "such_places_per_nm2": 8.59, "r²SCAN": {"site_without_the_guest": {"neighbours": "13 Mo at a mean 2.99 Å", "Voronoi_volume_A3": 17.8}, "guest_to_neighbours_A": {"Mo": [2.78, 2.78, 2.88, 2.88, 2.88, 2.88, 3.01, 3.09, 3.11, 3.22, 3.23, 3.24, 3.45, 3.45]}, "guest_Voronoi_volume_A3": 18.7, "largest_move_of_the_host_A": 0.09, "guest_Bader_charge_e": 0.0, "segregation_energy_eV": -0.74}}, {"form": "in place of Mo, 2.5 Å from the plane", "such_places_per_nm2": 8.59, "r²SCAN": {"site_without_the_guest": {"neighbours": "13 Mo at a mean 2.91 Å", "Voronoi_volume_A3": 16.5}, "guest_to_neighbours_A": {"Mo": [2.8, 2.81, 2.85, 2.85, 2.88, 2.88, 2.91, 2.98, 2.99, 3.21, 3.21, 3.28, 3.32, 3.32]}, "guest_Voronoi_volume_A3": 18.1, "largest_move_of_the_host_A": 0.63, "guest_Bader_charge_e": -0.02, "segregation_energy_eV": -0.66}}, {"form": "in place of Mo, 0.7 Å from the plane", "such_places_per_nm2": 8.59, "r²SCAN": {"site_without_the_guest": {"neighbours": "12 Mo at a mean 2.84 Å", "Voronoi_volume_A3": 15.6}, "guest_to_neighbours_A": {"Mo": [2.63, 2.68, 2.75, 2.82, 2.82, 2.89, 2.91, 3.0, 3.0, 3.01, 3.01, 3.14]}, "guest_Voronoi_volume_A3": 16.9, "largest_move_of_the_host_A": 0.15, "guest_Bader_charge_e": -0.3, "segregation_energy_eV": -0.39}}, {"form": "in place of Mo, 3.8 Å from the plane", "such_places_per_nm2": 8.59, "r²SCAN": {"site_without_the_guest": {"neighbours": "14 Mo at a mean 2.91 Å", "Voronoi_volume_A3": 15.8}, "guest_to_neighbours_A": {"Mo": [2.78, 2.78, 2.78, 2.84, 2.85, 2.85, 2.95, 2.95, 2.96, 3.08, 3.25, 3.25, 3.25, 3.29]}, "guest_Voronoi_volume_A3": 17.4, "largest_move_of_the_host_A": 0.61, "guest_Bader_charge_e": -0.05, "segregation_energy_eV": -0.21}}, {"form": "in place of Mo, 1.9 Å from the plane", "such_places_per_nm2": 8.59, "r²SCAN": {"site_without_the_guest": {"neighbours": "12 Mo at a mean 2.83 Å", "Voronoi_volume_A3": 15.5}, "guest_to_neighbours_A": {"Mo": [2.63, 2.7, 2.71, 2.83, 2.83, 2.83, 2.96, 2.98, 2.98, 3.04, 3.05, 3.22]}, "guest_Voronoi_volume_A3": 17.0, "largest_move_of_the_host_A": 0.59, "guest_Bader_charge_e": -0.26, "segregation_energy_eV": -0.2}}, {"form": "in place of Mo, 3.1 Å from the plane (the tightest site)", "such_places_per_nm2": 8.59, "r²SCAN": {"site_without_the_guest": {"neighbours": "12 Mo at a mean 2.85 Å", "Voronoi_volume_A3": 15.3}, "guest_to_neighbours_A": {"Mo": [2.72, 2.76, 2.79, 2.79, 2.79, 2.8, 2.82, 2.82, 3.08, 3.08, 3.1, 3.11, 3.26, 3.26]}, "guest_Voronoi_volume_A3": 16.4, "largest_move_of_the_host_A": 0.13, "guest_Bader_charge_e": -0.05, "segregation_energy_eV": 0.34}}], "lowest_form": {"segregation_energy_eV": {"r²SCAN": -0.74, "PBEsol": -0.75, "RPBE": -0.76}, "agreement": "The methods agree on the sign. In r²SCAN, PBEsol and RPBE the boundary binds the guest. They span 0.02 eV, or 3% of the largest."}, "cohesion": {"method": "The cell is parted at the weakest cut that was found for the clean boundary (others may be as weak) by 13 Å of vacuum, with a dipole correction, and relaxed. The change in the work of separation is the guest's energy on the faces less that in its lowest form at the boundary (Rice and Wang's measure), so a positive one strengthens it and a negative one embrittles it. This is ideal brittle parting, with no plasticity, and it matters only as far as the guest gathers there. r²SCAN relaxed 2 of the potential's forms on the faces. Some places that would also draw an added Mo atom out of the perfect crystal aren't counted for an added guest.", "lab_check": "This sort passed its lab check, of the sign of a guest's effect on cohesion in metals. Most of those measurements are loose, and the size of the change is unchecked.", "with_the_guest_in_its_lowest_form_on_or_just_under_either_face": {"form": "in place of Mo, 0.4 Å beyond the outermost plane of a face", "r²SCAN": {"site_without_the_guest": {"neighbours": "7 Mo at a mean 2.78 Å"}, "guest_off_that_site_A": 0.41, "guest_to_neighbours_A": {"Mo": [2.89, 2.9, 2.9, 2.9, 3.14, 3.14, 3.2]}, "largest_move_of_the_host_A": 0.11, "guest_Bader_charge_e": -0.1, "change_in_work_function_eV": 0.1, "segregation_energy_eV": -2.42}, "change_in_work_of_separation_eV_per_guest": {"r²SCAN": -1.68, "PBEsol": -1.72, "RPBE": -1.66}, "at_this_coverage": {"r²SCAN": {"J_m2": -0.29, "percent_of_the_clean_work": -6.3}}, "agreement": "The methods agree on the sign. In r²SCAN, PBEsol and RPBE it lowers the work of separation of the boundary. They span 0.06 eV, or 3% of the largest."}, "with_the_guest_left_where_that_cut_finds_it": {"form": "in place of Mo, in the outermost plane of a face", "r²SCAN": {"site_without_the_guest": {"neighbours": "9 Mo at a mean 2.80 Å"}, "guest_off_that_site_A": 0.57, "guest_to_neighbours_A": {"Mo": [2.84, 2.85, 2.85, 2.86, 3.09, 3.1, 3.1, 3.42, 3.42]}, "largest_move_of_the_host_A": 0.16, "guest_Bader_charge_e": -0.12, "change_in_work_function_eV": -0.01, "segregation_energy_eV": -1.87}, "change_in_work_of_separation_eV_per_guest": {"r²SCAN": -1.13, "PBEsol": -1.14, "RPBE": -1.12}, "at_this_coverage": {"r²SCAN": {"J_m2": -0.19, "percent_of_the_clean_work": -4.2}}, "agreement": "The methods agree on the sign. In r²SCAN, PBEsol and RPBE it lowers the work of this parting, which isn't the easiest. They span 0.02 eV, or 2% of the largest."}}, "structure": {"about": "The lowest form at the boundary, relaxed in r²SCAN, in Å, from the guest outwards. The boundary is normal to z.", "cell": [[8.912, 5.225, 0.0], [-8.912, 5.225, 0.0], [0.0, 0.0, 25.967]], "atoms": "In 0.00 0.00 0.00; Mo 2.30 -1.56 0.10; Mo -2.31 -1.56 0.10; Mo 2.27 1.08 1.40; Mo -2.27 1.08 1.40; Mo -2.27 1.32 -1.17; Mo 2.28 1.32 -1.17; Mo 0.00 -2.48 -1.71; Mo 0.00 2.53 1.78; Mo 0.00 0.39 -3.08; Mo 0.00 0.15 3.22; Mo 0.00 2.73 -1.73; Mo 0.00 -2.76 1.70; Mo -2.22 -1.04 -2.43; Mo 2.22 -1.04 -2.43; Mo 2.22 -1.29 2.63; Mo -2.22 -1.29 2.63; Mo -2.20 3.68 0.09; Mo 2.20 3.68 0.09; Mo -4.49 -0.16 -0.24; Mo 4.49 -0.16 -0.25; Mo -2.22 -3.91 -1.14; Mo 2.23 -3.91 -1.14; Mo -2.24 1.81 -3.77; Mo 2.24 1.81 -3.77; Mo 2.23 1.59 3.90; Mo -2.24 1.59 3.90; Mo 0.00 -2.00 -4.41; Mo 0.00 -2.23 4.54; Mo 0.00 5.10 -0.21; Mo -4.46 -2.48 -1.72; Mo 4.46 -2.48 -1.72; Mo 4.45 2.51 1.73; Mo -4.45 2.51 1.73; Mo -4.47 0.36 -3.06; Mo 4.47 0.36 -3.06; Mo 0.00 3.00 4.53; Mo 0.00 3.23 -4.41; Mo 4.45 0.14 3.21; Mo -4.45 0.14 3.21; Mo -2.23 -3.42 -3.76; Mo 2.23 -3.42 -3.76; Mo -2.23 -0.57 -5.09; Mo 2.23 -0.57 -5.09; Mo 0.00 -4.85 -3.05; Mo 2.23 -0.80 5.24; Mo -2.23 -0.80 5.24; Mo 2.23 -3.64 3.90; Mo -2.23 -3.64 3.90; Mo 0.00 0.86 -5.75; Mo 0.00 0.62 5.88; Mo 0.00 -5.07 3.18; Mo 4.45 -2.00 -4.40; Mo -4.45 -2.00 -4.40; Mo 4.45 -2.23 4.54; Mo -4.46 -2.23 4.54; Mo 6.67 1.07 1.39; Mo -6.67 1.08 1.39; Mo 2.23 2.29 -6.43; Mo -2.23 2.29 -6.43; Mo -6.69 -1.03 -2.42; Mo 6.70 -1.03 -2.42; Mo 0.00 -4.36 -5.75; Mo 2.23 2.05 6.57; Mo -2.23 2.05 6.57; Mo 0.00 -1.51 -7.10; Mo 6.67 -1.28 2.61; Mo -6.68 -1.28 2.61; Mo 4.46 0.86 -5.76; Mo -4.46 0.86 -5.76; Mo 2.23 -2.94 -6.43; Mo -2.23 -2.94 -6.43; Mo 4.45 0.62 5.89; Mo -4.46 0.62 5.89; Mo 0.00 -1.75 7.24; Mo 0.00 -4.60 5.89; Mo 2.22 -3.17 6.57; Mo -2.23 -3.17 6.57; Mo 0.00 3.71 -7.11; Mo 0.00 3.48 7.24; Mo 2.22 -0.09 -7.75; Mo -2.23 -0.09 -7.75; Mo 2.22 -0.32 7.91; Mo -2.23 -0.32 7.91; Mo -6.69 -0.57 -5.09; Mo 6.69 -0.57 -5.09; Mo -4.46 -1.51 -7.11; Mo 4.46 -1.51 -7.11; Mo 6.69 -0.80 5.24; Mo -6.69 -0.80 5.24; Mo 0.00 1.35 -8.46; Mo 0.00 1.11 8.59; Mo 4.45 -1.75 7.24; Mo -4.46 -1.75 7.24; Mo 0.00 -3.88 -8.46; Mo 0.00 -4.12 8.59; Mo 4.45 1.35 -8.46; Mo -4.46 1.34 -8.46; Mo 2.23 -2.47 -9.10; Mo -2.23 -2.47 -9.10; Mo 4.45 1.11 8.59; Mo -4.46 1.11 8.59; Mo 2.23 2.75 -9.10; Mo -2.23 2.75 -9.10; Mo 2.22 2.53 9.24; Mo -2.23 2.53 9.24; Mo 0.00 -1.03 -9.79; Mo 2.22 -2.70 9.24; Mo -2.23 -2.70 9.23; Mo 0.00 -1.27 9.94; Mo 6.68 -0.09 -7.75; Mo -6.69 -0.09 -7.76; Mo 6.68 -0.32 7.91; Mo -6.69 -0.32 7.91; Mo 2.23 0.40 -10.38; Mo -2.23 0.40 -10.38; Mo 0.00 4.20 -9.79; Mo 0.00 3.96 9.94; Mo 4.45 -1.03 -9.79; Mo -4.46 -1.03 -9.79; Mo 2.23 0.14 10.58; Mo -2.23 0.14 10.58; Mo 4.45 -1.27 9.94; Mo -4.46 -1.27 9.94; Mo 0.00 1.59 11.27; Mo 0.00 1.85 -11.28; Mo 0.00 -3.37 -11.28; Mo 0.00 -3.64 11.27; Mo 2.23 -1.96 -11.59; Mo -2.23 -1.96 -11.59; Mo 4.45 1.59 11.27; Mo -4.46 1.59 11.27; Mo 2.23 3.27 -11.59; Mo -2.23 3.27 -11.59; Mo 2.23 -2.21 11.86; Mo -2.23 -2.21 11.86; Mo 4.45 1.85 -11.28; Mo -4.46 1.85 -11.28; Mo 6.68 0.40 -10.38; Mo -6.69 0.40 -10.38; Mo 2.23 3.02 11.86; Mo -2.23 3.02 11.86; Mo 6.68 0.14 10.58; Mo -6.69 0.14 10.58; Mo 0.00 -0.76 12.76; Mo 2.23 0.65 -12.90; Mo -2.23 0.65 -12.90; Mo 0.00 4.47 12.76; Mo 4.45 -0.76 12.76; Mo -4.46 -0.76 12.76; Mo 6.68 0.65 -12.90; Mo -6.69 0.65 -12.90"}, "run_times": ["relaxations with the learned potential PET-MAD, which propose the guest's sites, 3 runs (128 to 152 atoms): 96 to 210 s each on 16 vCPUs (AMD EPYC).", "r²SCAN relaxation, 15 runs (128 to 152 atoms): 177 to 882 s each on 8 vCPUs (AMD EPYC, Intel Xeon).", "r²SCAN single point, with a search for lower electronic states, in the DFT code, 2 runs (128 to 152 atoms): 340 to 1,422 s each on 16 vCPUs (AMD EPYC).", "r²SCAN single point, with a search for lower electronic states, in the DFT code, 2 runs (128 to 152 atoms): 39 to 59 s each on one H200.", "PBEsol stresses of the perfect crystal, for its lattice, in the DFT code (1 atoms): 5 s on 16 vCPUs (AMD EPYC).", "PBEsol single point, with a search for lower electronic states, in the DFT code, 2 runs (128 atoms): 144 to 179 s each on 16 vCPUs (AMD EPYC).", "RPBE stresses of the perfect crystal, for its lattice, in the DFT code (1 atoms): 4 s on 16 vCPUs (AMD EPYC).", "RPBE single point, with a search for lower electronic states, in the DFT code, 2 runs (128 atoms): 100 to 115 s each on 16 vCPUs (AMD EPYC).", "r²SCAN single point, with a search for lower electronic states, in the DFT code, 8 runs (152 atoms): 39 to 67 s each on one H100.", "PBEsol single point, with a search for lower electronic states, in the DFT code, 3 runs (152 atoms): 20 to 33 s each on one H100.", "PBEsol single point, with a search for lower electronic states, in the DFT code, 2 runs (152 atoms): 20 to 30 s each on one H200.", "RPBE single point, with a search for lower electronic states, in the DFT code, 3 runs (152 atoms): 20 to 28 s each on one H100.", "RPBE single point, with a search for lower electronic states, in the DFT code, 2 runs (152 atoms): 21 to 26 s each on one H200.", "r²SCAN relaxation (152 atoms): 21 s on one H200.", "r²SCAN relaxation, 3 runs (152 atoms): 19 to 21 s each on one H100."]}